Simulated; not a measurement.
{"series": "Adsorption of C4F6 on the bare nonpolar faces of hexagonal semiconductors", "what_changes": "the compound", "about": "These values are gathered from the members' own records, and the series may have further members that aren't given here. A pair of members is compared in the methods that have both. The methods disagree on it if two put it in opposite orders, each by more than any stated margin, and it's otherwise too close to tell if one is within that margin. Signs are counted likewise. A percentage is null where the mean size is within the margin. Agreement between methods doesn't show that they're right.", "quantities": [{"quantity": "adsorption energy, in eV", "methods_and_checks": ["Plane-wave PAW DFT, with one adsorbate in a periodic slab's cell. A learned potential proposed the poses, r²SCAN+rVV10 relaxed the best, and the other functionals took its lowest structure, which they relaxed again on metals and left as it was elsewhere, so another form may be lower in them. Each value is for the lowest structure found in which the adsorbate stays whole, counted from the clean slab and the free adsorbate, and is negative for binding. A member that reacted in every start, or in effect in its lowest structure, is missing. Reactions weren't searched for and no barrier was calculated, so a member with no remark on a lower product may be only metastable too. Members can also differ in their cell, as each one's coverage shows, and unlike surfaces in their slab's thickness and in how fully they're ended."], "members": [{"member": "bare AlN(10-10)", "note": "1.1 per nm²; C bonded to the surface's N at 1.42 Å; the search also met a lower product of a reaction, at -9.69 eV in r²SCAN+rVV10; its class is unchecked against measurements", "r²SCAN+rVV10": -3.01, "rev-vdW-DF2": -2.65, "RPBE-D3": -2.35, "HSE06-D3": -2.96, "ωB97M-V": -3.14}, {"member": "bare GaN(10-10)", "note": "1.0 per nm²; C bonded to the surface's N at 1.43 Å; its class is unchecked against measurements", "r²SCAN+rVV10": -3.56, "rev-vdW-DF2": -3.06, "RPBE-D3": -2.59, "HSE06-D3": -3.52, "ωB97M-V": -3.76}, {"member": "bare wurtzite ZnO(10-10)", "note": "0.7 per nm²; C bonded to the surface's O at 1.32 Å, with 1 Zn–O bond of the slab opened; its class is unchecked against measurements", "r²SCAN+rVV10": -2.29, "rev-vdW-DF2": -1.84, "RPBE-D3": -1.63, "HSE06-D3": -2.0, "ωB97M-V": -2.37}], "agreement": {"margin": 0.05, "all methods": {"on_each_member's_sign": {"agree": 3, "disagree": 0}, "on_each_pair's_order": {"agree": 3, "disagree": 0}}, "rev-vdW-DF2 against r²SCAN+rVV10": {"on_each_member's_sign": {"agree": 3, "disagree": 0}, "on_each_pair's_order": {"agree": 3, "disagree": 0}, "mean_difference": 0.437, "mean_absolute_difference_as_percent_of_the_mean_size": 14.8, "mean_absolute_difference_in_changes_between_members_as_percent_of_their_mean_size": 11.0}, "RPBE-D3 against r²SCAN+rVV10": {"on_each_member's_sign": {"agree": 3, "disagree": 0}, "on_each_pair's_order": {"agree": 3, "disagree": 0}, "mean_difference": 0.763, "mean_absolute_difference_as_percent_of_the_mean_size": 25.8, "mean_absolute_difference_in_changes_between_members_as_percent_of_their_mean_size": 24.4}, "HSE06-D3 against r²SCAN+rVV10": {"on_each_member's_sign": {"agree": 3, "disagree": 0}, "on_each_pair's_order": {"agree": 3, "disagree": 0}, "mean_difference": 0.127, "mean_absolute_difference_as_percent_of_the_mean_size": 4.3, "mean_absolute_difference_in_changes_between_members_as_percent_of_their_mean_size": 19.7}, "ωB97M-V against r²SCAN+rVV10": {"on_each_member's_sign": {"agree": 3, "disagree": 0}, "on_each_pair's_order": {"agree": 3, "disagree": 0}, "mean_difference": -0.137, "mean_absolute_difference_as_percent_of_the_mean_size": 4.6, "mean_absolute_difference_in_changes_between_members_as_percent_of_their_mean_size": 9.4}}}]}